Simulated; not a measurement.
{"series": "Pairs of a vacancy of O with a defect on a site of Ga in crystalline InGaZnO4 with Ga and Zn ordered, at the charge +3", "what_changes": "the partner", "about": "These values are gathered from the members' own records, and the series may have further members that aren't given here. A pair of members is compared in the methods that have both. The methods disagree on it if two put it in opposite orders, each by more than any stated margin, and it's otherwise too close to tell if one is within that margin. Signs are counted likewise. A percentage is null where the mean size is within the margin. Agreement between methods doesn't show that they're right.", "quantities": [{"quantity": "the relaxation volume with the Fermi level tied to the conduction band's edge, in Å³", "methods_and_checks": ["Plane-wave PAW DFT, from supercells' stresses, with each method on its own lattice. Against measurements, and as a share of their mean size, HSE06 missed the volumes of 12 dopants in Si, Ge, GaAs and diamond by 20% on average, the pressure shifts of 16 levels in Si, Ge, GaAs and InP by 19%, and the traceless dipoles of 6 defects in Si and diamond by 26%, with every clear sign right. Most of those levels' shifts are largely the band's own. No other host was checked, and so no oxide or nitride."], "members": [{"member": "Si on a site of Ga", "note": "In the search this pair lay above its separated parts at every Fermi level, so it isn't bound, and would last only while they can't move. This volume probably depends on the supercell.", "HSE06": 20.1, "DD-r²SCAN": 18.9, "r²SCAN": 18.2}, {"member": "Sn on a site of Ga", "note": "In the search this pair lay above its separated parts at every Fermi level, so it isn't bound, and would last only while they can't move.", "HSE06": 33.1, "DD-r²SCAN": 30.9, "r²SCAN": 30.3}], "agreement": {"margin": 0.7, "all methods": {"on_each_member's_sign": {"agree": 2, "disagree": 0}, "on_each_pair's_order": {"agree": 1, "disagree": 0}}, "DD-r²SCAN against HSE06": {"on_each_member's_sign": {"agree": 2, "disagree": 0}, "on_each_pair's_order": {"agree": 1, "disagree": 0}, "mean_difference": -1.7, "mean_absolute_difference_as_percent_of_the_mean_size": 6.4, "mean_absolute_difference_in_changes_between_members_as_percent_of_their_mean_size": 7.7}, "r²SCAN against HSE06": {"on_each_member's_sign": {"agree": 2, "disagree": 0}, "on_each_pair's_order": {"agree": 1, "disagree": 0}, "mean_difference": -2.35, "mean_absolute_difference_as_percent_of_the_mean_size": 8.8, "mean_absolute_difference_in_changes_between_members_as_percent_of_their_mean_size": 6.9}}}]}